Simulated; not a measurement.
{"subject": "Diffusion of the Ti interstitial along the coincidence interface of C54 TiSi2(001) with two sheets of graphene", "series": ["Interstitials diffusing along the coincidence interface of C54 TiSi2(001) with two sheets of graphene, in which the moving element changes", "Diffusion of the Ti interstitial along interfaces of TiSi2 (C54), in which the liner or cap changes"], "method": "Plane-wave PAW r²SCAN+rVV10, at a cutoff of 390 eV, with no spin–orbit coupling, zero-point energy, tunnelling or entropy. The periodic cell has 111 sites and one defect, 8.2 Å from its images. Its size is fixed, as are the atoms at its second interface, 16.0 Å away through the TiSi2 and 6.6 Å on the other side. The sheets were kept from sliding as a whole. The perfect crystal's cell has 96 sites, and meshes that are about as dense. The perfect crystal's lowest form was also relaxed in r²SCAN in a cell of 384 sites. That changes its lowest energy by -0.21 eV in r²SCAN, and the segregation energies count from there. r²SCAN+rVV10, rev-vdW-DF2 and RPBE+D4 take r²SCAN's change. The perfect crystal's barriers are still the smaller cell's. A learned potential proposed the defect's forms and the hops between them, some of several atoms at once, from 4.5 Å into the TiSi2, where heights are negative, to 1.0 Å beyond the interface. An optimiser of ours then relaxed on r²SCAN+rVV10's forces the forms that might be lowest, and the forms and saddles of the lowest routes, aiming at 0.03 eV/Å, on 6 k-points and with a Gaussian smearing of 0.25 eV. Those runs had no spin. For some lesser hop it found only a path that stays under the route's top, and no saddle. Hops in which atoms pass from site to site in a ring round the cell, or that take an antisite about half its width from the rest of the defect, were left out. Each relaxed hop was traced from end to end, in steps that move no atom by more than about 1 Å, so a short one may have no points but its ends and its top. No frequencies were calculated. Each energy is a single point on 41 k-points, with a search for lower electronic states, extrapolated from a smearing of 0.15 eV. There the program solves a few k-points and interpolates to the rest, and the search's trials take a coarser mesh. The other methods are such single points on r²SCAN+rVV10's deciding structures, on 41 k-points, scaled to their own volume of TiSi2: rev-vdW-DF2 (390 eV, lengths × 1.0059) and RPBE+D4 (390 eV, lengths × 0.9936). Lengths, charges and moments are r²SCAN+rVV10's. A route is a chain of hops that carries the defect on without end, at least partly along the named direction, and its migration barrier is its highest point over that defect's lowest form. Forms with Ti on the other element's site, beside an extra atom of that, were sought too, and a barrier counts from one if it's lowest. Hops to them weren't sought systematically, though any that turned up count, and that atom wasn't followed away. The clean interface has the crystal's composition, and a strongly bound defect may mean that a real one doesn't. Each migration barrier counts from the lowest state in its own cell, so where the interface binds the mover it can have a higher one than the crystal and still carry more.", "known_errors": "In random cases without a gap, a second search, twice as hard and on another potential, changed the easiest direction's value by 0.03 eV on average (2% of the mean value), and by over 0.1 eV in 4 of 32, and the other direction's by 0.02 eV on average (1% of the mean value), and by over 0.1 eV in 3 of 32. In tests, mostly of metals' grain boundaries, a new search in a cell of about twice the area changed the easiest direction's value by 0.15 eV on average (8% of the mean value), and by over 0.1 eV in 7 of 12, and the other direction's by 0.13 eV on average (6% of the mean value), and by over 0.1 eV in 3 of 11. One ordered boundary or interface at 0 K isn't a real one, which is more disordered and has many routes. ", "lab_check": "This sort missed its lab check, of activation energies along wires' interfaces. Differences between liners or caps were off by 0.39 eV, or 128% of their measured size. Real liners and caps are often amorphous, and ours are crystals.", "clean_interface": {"method": "r²SCAN+rVV10", "surface_cells_of_wire_and_partner": [1, 4], "angle_between_their_shortest_lattice_vectors_deg": 0.1, "wire_strain_percent": 0, "partner_principal_strains_percent": [-2.8, -3.4], "wire_thickness_A": 16.0, "partner_thickness_A": 6.6, "wire_atoms_in_a_full_layer": 9, "wire_atoms_added_at_the_interface": 0, "wires_outer_layers": [{"atoms": 1, "spacing_from_the_partners_first_layer_A": 2.15}, {"atoms": 8, "spacing_from_the_partners_first_layer_A": 3.26}], "pairs_across_the_interface": {"Si-C": {"shortest_A": 3.19}, "Ti-C": {"shortest_A": 2.44, "within_2.83_A": {"pairs_per_nm2": 10.2, "mean_A": 2.48}}}, "work_of_parting_one_layer_within_the_wire_J_m2": 3.76, "found_by": "learned potentials' searches over translations and the number of the wire's formula units, with the lowest forms relaxed in r²SCAN+rVV10. The orientation and termination were chosen, and the interface was kept sharp.", "antisites": "The clean interface already has Si on a site of the crystal's Ti (2.0 Å from the plane). Sites here are named by their atoms in the clean cell. So a guest or vacancy in such an atom's place is really on the other sublattice, and its binding includes that antisite's removal, while the other element in its place restores the crystal's order."}, "doubts": ["Some of these results are doubtful; see the notes after them."], "in_the_perfect_crystal": [{"defect": "the Ti interstitial", "searched": {"PET-MAD": {"starts": 178, "forms": 10, "paths": 604}, "r²SCAN+rVV10": {"forms": 6, "paths": 4, "further_tops_looked_at": 17}}, "forms": [{"form": "A", "atoms_between_sites": ["Si", "Si", "Ti"], "Ti_atom_farthest_off_a_site": {"neighbours_A": {"Si": [2.39, 2.39, 2.67, 2.67, 2.69, 2.69], "Ti": [2.5, 2.5]}, "next_atom_beyond_those_A": 3.34, "Voronoi_volume_A3": 14.1, "from_the_nearest_Ti_site_A": 2.32, "Bader_charge_e": 0.9}, "host_atoms_well_off_their_sites": 3, "over_the_lowest_form_eV": {"r²SCAN+rVV10": 0.0}}, {"form": "B", "antisites": ["Ti on Si"], "atoms_between_sites": ["Si", "Si"], "Ti_atom_farthest_off_a_site": {"neighbours_A": {"Si": [2.35, 2.42, 2.46, 2.72, 2.76, 2.79, 2.92], "Ti": [2.45, 2.76, 2.8, 2.82]}, "next_atom_beyond_those_A": 3.49, "Voronoi_volume_A3": 13.5, "from_the_nearest_Ti_site_A": 2.29, "Bader_charge_e": 0.97}, "host_atoms_well_off_their_sites": 3, "over_the_lowest_form_eV": {"r²SCAN+rVV10": 0.47}}, {"form": "C", "antisites": ["Ti on Si"], "atoms_between_sites": ["Si", "Si"], "Ti_atom_farthest_off_a_site": {"neighbours_A": {"Si": [2.55, 2.58, 2.66, 2.67, 2.75, 2.9, 3.05, 3.13, 3.25], "Ti": [2.57, 2.64, 2.67, 2.88, 2.88]}, "next_atom_beyond_those_A": 4.04, "Voronoi_volume_A3": 14.1, "from_the_nearest_Ti_site_A": 2.44}, "host_atoms_well_off_their_sites": 3, "over_the_lowest_form_eV": {"r²SCAN+rVV10": 0.49}}, {"form": "D", "antisites": ["Ti on Si"], "atoms_between_sites": ["Si", "Si"], "Ti_atom_farthest_off_a_site": {"neighbours_A": {"Si": [2.47, 2.61, 2.63, 2.64, 2.64, 2.85, 2.86], "Ti": [2.55, 2.57, 2.6, 2.93, 2.96]}, "next_atom_beyond_those_A": 3.4, "Voronoi_volume_A3": 13.5, "from_the_nearest_Ti_site_A": 2.34}, "host_atoms_well_off_their_sites": 3, "over_the_lowest_form_eV": {"r²SCAN+rVV10": 0.51}}, {"form": "E", "antisites": ["Ti on Si"], "atoms_between_sites": ["Si", "Si"], "Ti_atom_farthest_off_a_site": {"neighbours_A": {"Si": [2.53, 2.53, 2.71, 2.71, 2.86, 2.86, 3.06, 3.06], "Ti": [2.63, 2.63, 2.87, 2.87]}, "next_atom_beyond_those_A": 3.43, "Voronoi_volume_A3": 15.2, "from_the_nearest_Ti_site_A": 2.48}, "host_atoms_well_off_their_sites": 3, "over_the_lowest_form_eV": {"r²SCAN+rVV10": 0.73}}, {"form": "F", "antisites": ["Ti on Si"], "atoms_between_sites": ["Si", "Si"], "Ti_atom_farthest_off_a_site": {"neighbours_A": {"Si": [2.36, 2.48, 2.53, 2.66, 2.73], "Ti": [2.51, 2.57, 2.72, 2.79]}, "next_atom_beyond_those_A": 3.12, "Voronoi_volume_A3": 13.6, "from_the_nearest_Ti_site_A": 2.36}, "host_atoms_well_off_their_sites": 3, "over_the_lowest_form_eV": {"r²SCAN+rVV10": 0.77}}], "main_hops": [{"hop": 1, "between_forms": ["B", "A"], "atoms_that_move_A": [["Ti", 1.13], ["Si", 1.05], ["Si", 1.05]], "Ti_at_the_top": {"neighbours_A": {"Si": [2.35, 2.41, 2.53, 2.75, 2.83], "Ti": [2.44, 2.66, 2.86, 2.96]}, "next_atom_beyond_those_A": 3.02, "Voronoi_volume_A3": 13.8}, "top_over_its_two_ends_eV": {"r²SCAN+rVV10": [0.06, 0.53]}, "top_over_the_lowest_form_eV": {"r²SCAN+rVV10": 0.53}}, {"hop": 2, "between_forms": ["D", "C"], "atoms_that_move_A": [["Si", 1.53], ["Si", 1.39], ["Si", 1.26], ["Si", 1.07]], "Si_at_the_top": {"neighbours_A": {"Si": [2.22, 2.25, 2.29], "Ti": [2.31, 2.49, 2.59, 2.61, 2.86]}, "next_atom_beyond_those_A": 3.25, "Voronoi_volume_A3": 12.3}, "top_over_its_two_ends_eV": {"r²SCAN+rVV10": [0.23, 0.25]}, "top_over_the_lowest_form_eV": {"r²SCAN+rVV10": 0.75}}, {"hop": 3, "between_forms": ["D", "D"], "atoms_that_move_A": [["Si", 2.0], ["Si", 2.0], ["Si", 1.11], ["Si", 1.11]], "Si_at_the_top": {"neighbours_A": {"Si": [2.21, 2.28, 2.47, 2.78], "Ti": [2.42, 2.55, 2.65, 2.83, 2.88]}, "next_atom_beyond_those_A": 3.21, "Voronoi_volume_A3": 13.0}, "top_over_its_two_ends_eV": {"r²SCAN+rVV10": [0.49, 0.49]}, "top_over_the_lowest_form_eV": {"r²SCAN+rVV10": 1.0}}, {"hop": 4, "between_forms": ["B", "C"], "atoms_that_move_A": [["Si", 1.98], ["Si", 1.62], ["Si", 1.29], ["Si", 0.99], ["Ti", 0.94]], "Si_at_the_top": {"neighbours_A": {"Si": [2.21, 2.24, 2.28, 2.32], "Ti": [2.51, 2.55, 2.59, 2.83]}, "next_atom_beyond_those_A": 3.35, "Voronoi_volume_A3": 12.2, "Bader_charge_e": -1.0}, "top_over_its_two_ends_eV": {"r²SCAN+rVV10": [0.59, 0.57]}, "top_over_the_lowest_form_eV": {"r²SCAN+rVV10": 1.06}}], "lowest_route_in_any_direction": {"hops_in_a_repeat": 14, "repeat_A": 4.88, "highest_hop": 4, "migration_barrier_eV": {"r²SCAN+rVV10": 1.06, "rev-vdW-DF2": 1.02, "RPBE+D4": 1.14}}}], "at_the_interface": [{"defect": "the Ti interstitial", "searched": {"PET-MAD": {"starts": 335, "forms": 58, "paths": 609}, "r²SCAN+rVV10": {"forms": 14, "paths": 12, "further_tops_looked_at": 46}}, "forms": [{"form": "A", "antisites": ["Si on Ti", "Ti on Si"], "atoms_between_sites": ["Si", "Si", "Si", "Ti", "Ti"], "Ti_atom_farthest_off_a_site": {"height_A": -0.5, "neighbours_A": {"C": [2.4, 2.4, 2.42, 2.45, 2.46, 2.46], "Si": [2.57, 2.58, 2.68, 2.78]}, "next_atom_beyond_those_A": 3.32, "Voronoi_volume_A3": 14.7, "from_the_nearest_Ti_site_A": 2.43, "Bader_charge_e": 1.3}, "host_atoms_well_off_their_sites": 7, "over_the_lowest_form_eV": {"r²SCAN+rVV10": 0.0}}, {"form": "B", "atoms_between_sites": ["Ti"], "Ti_atom_farthest_off_a_site": {"height_A": -0.48, "neighbours_A": {"C": [2.37, 2.41, 2.43, 2.46, 2.48, 2.51], "Si": [2.54, 2.6, 2.67, 2.76]}, "next_atom_beyond_those_A": 3.33, "Voronoi_volume_A3": 14.8, "from_the_nearest_Ti_site_A": 3.37, "Bader_charge_e": 1.3}, "host_atoms_well_off_their_sites": 1, "over_the_lowest_form_eV": {"r²SCAN+rVV10": 0.0}}, {"form": "C", "antisites": ["Ti on Si"], "atoms_between_sites": ["Si"], "Ti_atom_farthest_off_a_site": {"height_A": -1.64, "neighbours_A": {"Si": [2.45, 2.54, 2.55, 2.56, 2.57, 2.72, 2.82], "Ti": [2.76]}, "next_atom_beyond_those_A": 3.14, "Voronoi_volume_A3": 15.8, "from_the_nearest_Ti_site_A": 2.51, "Bader_charge_e": 1.17}, "host_atoms_well_off_their_sites": 2, "over_the_lowest_form_eV": {"r²SCAN+rVV10": 0.74}}, {"form": "D", "atoms_between_sites": ["Ti"], "Ti_atom_farthest_off_a_site": {"height_A": -0.03, "neighbours_A": {"C": [2.27, 2.27, 2.3, 2.31, 2.36, 2.37], "Si": [2.45, 2.53, 2.54], "Ti": [2.72]}, "next_atom_beyond_those_A": 3.02, "Voronoi_volume_A3": 14.0, "from_the_nearest_Ti_site_A": 2.73, "Bader_charge_e": 1.23}, "host_atoms_well_off_their_sites": 1, "over_the_lowest_form_eV": {"r²SCAN+rVV10": 1.09}}, {"form": "E", "antisites": ["Ti on Si"], "atoms_between_sites": ["Si", "Si"], "Ti_atom_farthest_off_a_site": {"height_A": -1.68, "neighbours_A": {"Si": [2.41, 2.49, 2.52, 2.58, 2.77, 2.82], "Ti": [2.7]}, "next_atom_beyond_those_A": 3.1, "Voronoi_volume_A3": 16.6, "from_the_nearest_Ti_site_A": 2.46, "Bader_charge_e": 1.13}, "host_atoms_well_off_their_sites": 2, "over_the_lowest_form_eV": {"r²SCAN+rVV10": 1.13}}, {"form": "F", "atoms_between_sites": ["Ti"], "Ti_atom_farthest_off_a_site": {"height_A": -0.13, "neighbours_A": {"C": [2.29, 2.3, 2.35, 2.37, 2.38, 2.4], "Si": [2.46, 2.48, 2.53], "Ti": [2.76]}, "next_atom_beyond_those_A": 3.05, "Voronoi_volume_A3": 14.4, "from_the_nearest_Ti_site_A": 2.7, "Bader_charge_e": 1.21, "moment_muB": 0.4}, "host_atoms_well_off_their_sites": 1, "over_the_lowest_form_eV": {"r²SCAN+rVV10": 1.14}}, {"form": "G", "atoms_between_sites": ["Si", "Ti"], "Ti_atom_farthest_off_a_site": {"height_A": -0.27, "neighbours_A": {"C": [2.27, 2.36, 2.37, 2.43, 2.48, 2.49], "Si": [2.4, 2.58], "Ti": [2.74]}, "next_atom_beyond_those_A": 2.94, "Voronoi_volume_A3": 14.4, "from_the_nearest_Ti_site_A": 2.87, "Bader_charge_e": 1.17}, "host_atoms_well_off_their_sites": 2, "over_the_lowest_form_eV": {"r²SCAN+rVV10": 1.25}}, {"form": "H", "atoms_between_sites": ["Si", "Ti"], "Ti_atom_farthest_off_a_site": {"height_A": -0.27, "neighbours_A": {"C": [2.27, 2.35, 2.38, 2.43, 2.48, 2.49], "Si": [2.4, 2.58], "Ti": [2.74]}, "next_atom_beyond_those_A": 2.95, "Voronoi_volume_A3": 14.4, "from_the_nearest_Ti_site_A": 2.87, "Bader_charge_e": 1.17}, "host_atoms_well_off_their_sites": 2, "over_the_lowest_form_eV": {"r²SCAN+rVV10": 1.25}}, {"form": "I", "atoms_between_sites": ["Si", "Ti"], "Ti_atom_farthest_off_a_site": {"height_A": -1.62, "neighbours_A": {"Si": [2.46, 2.5, 2.61, 2.67, 2.76, 2.99], "Ti": [2.82, 2.83]}, "next_atom_beyond_those_A": 3.25, "Voronoi_volume_A3": 17.6, "from_the_nearest_Ti_site_A": 2.5, "Bader_charge_e": 1.11}, "host_atoms_well_off_their_sites": 2, "over_the_lowest_form_eV": {"r²SCAN+rVV10": 1.51}}, {"form": "J", "atoms_between_sites": ["Si", "Ti"], "Ti_atom_farthest_off_a_site": {"height_A": -0.35, "neighbours_A": {"C": [2.29, 2.29, 2.36, 2.38, 2.48, 2.6], "Si": [2.44, 2.52], "Ti": [2.79, 2.85]}, "next_atom_beyond_those_A": 3.05, "Voronoi_volume_A3": 14.4, "from_the_nearest_Ti_site_A": 2.64, "Bader_charge_e": 1.14}, "host_atoms_well_off_their_sites": 2, "over_the_lowest_form_eV": {"r²SCAN+rVV10": 1.77}}, {"form": "K", "atoms_between_sites": ["Ti"], "Ti_atom_farthest_off_a_site": {"height_A": 0.06, "neighbours_A": {"C": [2.13, 2.25, 2.28, 2.31, 2.36, 2.38], "Si": [2.39]}, "next_atom_beyond_those_A": 2.65, "Voronoi_volume_A3": 13.5, "from_the_nearest_Ti_site_A": 2.34, "Bader_charge_e": 1.22}, "host_atoms_well_off_their_sites": 1, "over_the_lowest_form_eV": {"r²SCAN+rVV10": 1.94}}, {"form": "L", "atoms_between_sites": ["Ti"], "Ti_atom_farthest_off_a_site": {"height_A": 0.09, "neighbours_A": {"C": [2.19, 2.2, 2.29, 2.31, 2.36, 2.38], "Si": [2.4, 2.45], "Ti": [2.68]}, "next_atom_beyond_those_A": 2.87, "Voronoi_volume_A3": 13.4, "from_the_nearest_Ti_site_A": 2.5, "Bader_charge_e": 1.05, "moment_muB": 0.67}, "host_atoms_well_off_their_sites": 1, "over_the_lowest_form_eV": {"r²SCAN+rVV10": 2.16}}], "main_hops": [{"hop": 1, "between_forms": ["D", "B"], "atoms_that_move_A": [["Ti", 2.23]], "Ti_at_the_top": {"height_A": -0.12, "neighbours_A": {"C": [2.19, 2.23, 2.51, 2.55, 2.64, 2.66], "Si": [2.43, 2.45]}, "next_atom_beyond_those_A": 2.94, "Voronoi_volume_A3": 15.9, "Bader_charge_e": 1.3, "moment_muB": 0.62}, "top_over_its_two_ends_eV": {"r²SCAN+rVV10": [0.83, 1.92]}, "top_over_the_lowest_form_eV": {"r²SCAN+rVV10": 1.93}}, {"hop": 2, "between_forms": ["K", "J"], "atoms_that_move_A": [["Ti", 1.35], ["Si", 1.15]], "Ti_at_the_top": {"height_A": -0.37, "neighbours_A": {"C": [2.26, 2.28, 2.64, 2.75, 2.76, 2.78], "Si": [2.48, 2.56], "Ti": [2.66]}, "next_atom_beyond_those_A": 2.84, "Voronoi_volume_A3": 15.3, "Bader_charge_e": 1.14, "moment_muB": 0.65}, "top_over_its_two_ends_eV": {"r²SCAN+rVV10": [0.08, 0.25]}, "top_over_the_lowest_form_eV": {"r²SCAN+rVV10": 2.02}}, {"hop": 3, "between_forms": ["F", "K"], "atoms_that_move_A": [["Ti", 1.91]], "Ti_at_the_top": {"height_A": 0.09, "neighbours_A": {"C": [2.15, 2.18, 2.3, 2.35, 2.39, 2.53, 2.63], "Si": [2.37, 2.51]}, "next_atom_beyond_those_A": 2.74, "Voronoi_volume_A3": 13.6, "Bader_charge_e": 1.21}, "top_over_its_two_ends_eV": {"r²SCAN+rVV10": [0.98, 0.18]}, "top_over_the_lowest_form_eV": {"r²SCAN+rVV10": 2.12}}, {"hop": 4, "between_forms": ["J", "H"], "atoms_that_move_A": [["Ti", 1.85], ["Si", 1.63], ["Si", 1.56]], "Ti_at_the_top": {"height_A": -0.01, "neighbours_A": {"C": [2.16, 2.16]}, "next_atom_beyond_those_A": 2.39, "Voronoi_volume_A3": 13.8, "Bader_charge_e": 1.1}, "top_over_its_two_ends_eV": {"r²SCAN+rVV10": [0.71, 1.24]}, "top_over_the_lowest_form_eV": {"r²SCAN+rVV10": 2.49}}, {"hop": 5, "between_forms": ["L", "D"], "atoms_that_move_A": [["Ti", 2.9]], "Ti_at_the_top": {"height_A": 0.1, "neighbours_A": {"C": [2.13, 2.19, 2.38, 2.46, 2.57, 2.68], "Si": [2.3, 2.56]}, "next_atom_beyond_those_A": 2.7, "Voronoi_volume_A3": 14.4, "Bader_charge_e": 1.15, "moment_muB": 0.62}, "top_over_its_two_ends_eV": {"r²SCAN+rVV10": [0.48, 1.55]}, "top_over_the_lowest_form_eV": {"r²SCAN+rVV10": 2.64}}, {"hop": 6, "between_forms": ["K", "L"], "atoms_that_move_A": [["Ti", 2.64]], "Ti_at_the_top": {"height_A": 0.07, "neighbours_A": {"C": [2.12, 2.23, 2.38, 2.44, 2.69], "Si": [2.37, 2.56], "Ti": [2.43]}, "next_atom_beyond_those_A": 2.72, "Voronoi_volume_A3": 14.1, "Bader_charge_e": 1.12, "moment_muB": 0.58}, "top_over_its_two_ends_eV": {"r²SCAN+rVV10": [0.78, 0.57]}, "top_over_the_lowest_form_eV": {"r²SCAN+rVV10": 2.72}}], "lowest_route_along_[110]": {"hops_in_a_repeat": 5, "repeat_A": {"[110]": 7.1, "the normal to [110]": 4.12}, "highest_hop": 6, "migration_barrier_eV": {"r²SCAN+rVV10": 2.72, "rev-vdW-DF2": 2.53, "RPBE+D4": 2.73}}, "lowest_route_along_the_normal_to_[110]": {"hops_in_a_repeat": 7, "repeat_A": {"[110]": 0.04, "the normal to [110]": 8.25}, "highest_hop": 4, "migration_barrier_eV": {"r²SCAN+rVV10": 2.49, "rev-vdW-DF2": 2.37, "RPBE+D4": 2.55}}}], "result": {"in the perfect crystal": {"migration_barrier_eV": {"r²SCAN+rVV10": 1.06, "rev-vdW-DF2": 1.02, "RPBE+D4": 1.14}}, "along [110]": {"migration_barrier_eV": {"r²SCAN+rVV10": 2.72, "rev-vdW-DF2": 2.53, "RPBE+D4": 2.73}}, "along the normal to [110]": {"migration_barrier_eV": {"r²SCAN+rVV10": 2.49, "rev-vdW-DF2": 2.37, "RPBE+D4": 2.55}}, "segregation_energy_eV_negative_if_bound": {"r²SCAN+rVV10": -3.43, "rev-vdW-DF2": -3.26, "RPBE+D4": -3.65}, "easiest_top_over_the_lowest_state_in_the_perfect_crystal_eV": {"r²SCAN+rVV10": -0.94, "rev-vdW-DF2": -0.89, "RPBE+D4": -1.1}, "easiest_direction_less_the_perfect_crystal_eV": {"r²SCAN+rVV10": 1.42, "rev-vdW-DF2": 1.35, "RPBE+D4": 1.41}, "agreement": "The methods agree on the sign. In r²SCAN+rVV10, rev-vdW-DF2 and RPBE+D4 the migration barrier is higher along the interface. They span 0.07 eV, or 5% of the largest.", "with_the_segregation_energy_counted": {"about": "That difference plus the segregation energy is the change in the activation energy of the flux that this defect carries, while it's dilute and in equilibrium with the perfect crystal. A strongly bound one soon fills its sites, and then gains less. Another defect may carry more.", "easiest_direction_less_the_perfect_crystal_eV": {"r²SCAN+rVV10": -2.0, "rev-vdW-DF2": -1.91, "RPBE+D4": -2.25}, "agreement": "The methods agree on the sign. In r²SCAN+rVV10, rev-vdW-DF2 and RPBE+D4 that flux has a lower activation energy along the interface. They span 0.34 eV, or 15% of the largest."}, "log10_rates": {"about": "The common logarithm of (kT/h) exp(−E/kT), per second, with that migration barrier as E. The prefactor is assumed, and entropies and correlation are left out, so it may be off by a few powers of ten. It's for a defect that is already there.", "at_100_C": {"easiest direction": {"r²SCAN+rVV10": -20.7, "rev-vdW-DF2": -19.1, "RPBE+D4": -21.5, "spread": 2.4}, "perfect crystal": {"r²SCAN+rVV10": -1.4, "rev-vdW-DF2": -0.9, "RPBE+D4": -2.5, "spread": 1.6}}, "at_400_C": {"easiest direction": {"r²SCAN+rVV10": -5.5, "rev-vdW-DF2": -4.6, "RPBE+D4": -5.9, "spread": 1.3}, "perfect crystal": {"r²SCAN+rVV10": 5.2, "rev-vdW-DF2": 5.5, "RPBE+D4": 4.6, "spread": 0.9}}}}, "structures": {"of": "the Ti interstitial, at the interface, relaxed in r²SCAN+rVV10", "cell_A": [[7.103, 4.1253, 0.0], [-7.1453, 4.1253, 0.0], [0.7723, -0.3913, 22.6461]], "interface_at_z_A": 11.32, "symbols": "Si Si Si Si Si Si C C C C C C C C C C C C C C C C C C C C C C C C Ti Ti Ti Si Si Si Si Si Si Si Si Si Si Si Si Si Si Si Si Si Si Si Si Si Si Si Si Si Si Si Si Si Si Si Si Si Si Si Si C C C C C C C C C C C C C C C C C C C C C C C C Ti Ti Ti Ti Ti Ti Ti Ti Ti Ti Ti Ti Ti Ti Ti Ti Ti Ti Ti", "lowest_form_A": [[-1.91, 3.84, 19.6], [0.21, 5.31, 19.6], [2.84, 3.84, 19.6], [4.98, 5.29, 19.6], [7.57, 3.85, 19.59], [2.6, 1.17, 19.6], [5.11, 3.87, 16.16], [3.92, 3.18, 16.2], [3.93, 1.81, 16.22], [2.75, 1.12, 16.25], [2.74, 3.87, 16.24], [1.55, 3.18, 16.24], [1.56, 1.81, 16.23], [0.37, 1.12, 16.19], [7.48, 3.87, 16.18], [6.3, 3.18, 16.14], [1.54, 5.94, 16.24], [0.35, 5.25, 16.19], [0.36, 3.87, 16.21], [-0.83, 3.18, 16.19], [-0.82, 1.81, 16.18], [5.1, 5.25, 16.18], [-0.84, 5.93, 16.16], [-2.02, 5.25, 16.19], [-2.02, 3.87, 16.21], [-3.2, 3.18, 16.25], [3.91, 5.93, 16.24], [2.73, 5.25, 16.25], [-4.39, 3.87, 16.27], [1.53, 7.31, 16.24], [5.09, 2.51, 19.55], [2.7, 6.63, 19.55], [0.35, 2.51, 19.55], [-0.86, 3.17, 21.72], [-0.83, 5.96, 21.71], [3.89, 3.17, 21.72], [3.92, 5.96, 21.71], [1.5, 7.3, 21.71], [1.56, 1.84, 21.72], [-1.54, 2.22, 1.19], [0.76, 3.57, 1.2], [3.2, 2.22, 1.19], [5.5, 3.57, 1.2], [0.82, 6.34, 1.19], [-4.0, 3.58, 1.19], [-0.42, 1.49, 3.32], [-0.36, 4.28, 3.32], [-2.82, 5.62, 3.32], [4.39, 4.29, 3.32], [1.94, 5.62, 3.32], [-5.11, 4.28, 3.32], [6.81, 4.26, 5.43], [2.02, 1.49, 5.48], [-2.72, 4.31, 5.45], [-0.41, 5.59, 5.45], [1.99, 4.29, 5.48], [4.31, 5.64, 5.43], [-6.29, 3.5, 7.64], [0.76, 2.05, 7.54], [-1.67, 3.38, 7.5], [-1.53, 4.94, 9.25], [3.26, 3.72, 7.52], [-3.94, 2.28, 7.64], [0.92, 6.38, 9.81], [-4.01, 3.51, 9.81], [-1.46, 2.08, 9.78], [2.05, 2.86, 9.35], [-1.45, 6.51, 7.5], [-1.64, 7.81, 9.78], [3.88, 4.57, 12.83], [2.69, 5.25, 12.84], [2.7, 2.49, 12.82], [1.5, 3.18, 12.8], [1.5, 4.56, 12.8], [0.31, 5.25, 12.87], [0.32, 2.49, 12.77], [-0.87, 3.18, 12.85], [6.25, 4.55, 12.88], [5.06, 5.25, 12.9], [0.3, 6.63, 12.92], [-0.88, 7.31, 12.92], [-0.87, 4.56, 12.89], [-2.07, 5.25, 12.89], [-2.06, 2.49, 12.93], [-3.24, 3.17, 12.95], [-2.07, 6.62, 12.86], [3.88, 3.19, 12.81], [-3.25, 4.55, 12.89], [-4.44, 5.24, 12.83], [2.68, 6.62, 12.94], [1.48, 7.31, 12.94], [-5.63, 4.55, 12.83], [0.33, 1.11, 12.8], [-3.22, 4.57, 21.67], [1.53, 4.57, 21.67], [6.28, 4.57, 21.68], [-1.59, 4.96, 1.2], [3.16, 4.96, 1.2], [0.8, 0.83, 1.2], [-2.77, 2.9, 3.31], [1.98, 2.89, 3.33], [-0.41, 7.01, 3.31], [-0.36, 2.88, 5.44], [4.38, 2.89, 5.44], [1.98, 7.01, 5.46], [-3.9, 4.98, 7.68], [0.78, 4.92, 7.68], [0.8, 0.73, 9.8], [0.27, 3.99, 10.82], [3.24, 5.03, 9.79], [3.85, 1.74, 10.84], [5.56, 4.95, 7.55]], "top_of_the_easiest_route_A": [[-1.91, 3.84, 19.6], [0.21, 5.31, 19.6], [2.84, 3.84, 19.6], [4.98, 5.29, 19.6], [7.57, 3.85, 19.59], [2.6, 1.17, 19.6], [5.11, 3.87, 16.16], [3.92, 3.18, 16.2], [3.93, 1.81, 16.22], [2.75, 1.12, 16.25], [2.74, 3.87, 16.24], [1.55, 3.18, 16.24], [1.56, 1.81, 16.23], [0.37, 1.12, 16.19], [7.48, 3.87, 16.18], [6.3, 3.18, 16.14], [1.54, 5.94, 16.24], [0.35, 5.25, 16.19], [0.36, 3.87, 16.21], [-0.83, 3.18, 16.19], [-0.82, 1.81, 16.18], [5.1, 5.25, 16.18], [-0.84, 5.93, 16.16], [-2.02, 5.25, 16.19], [-2.02, 3.87, 16.21], [-3.2, 3.18, 16.25], [3.91, 5.93, 16.24], [2.73, 5.25, 16.25], [-4.39, 3.87, 16.27], [1.53, 7.31, 16.24], [5.09, 2.51, 19.55], [2.7, 6.63, 19.55], [0.35, 2.51, 19.55], [-0.86, 3.16, 21.7], [-0.85, 5.96, 21.7], [3.88, 3.17, 21.7], [3.9, 5.96, 21.69], [1.49, 7.3, 21.69], [1.55, 1.84, 21.7], [-1.59, 2.21, 1.17], [0.7, 3.57, 1.17], [3.16, 2.21, 1.17], [5.46, 3.57, 1.16], [0.76, 6.34, 1.16], [-4.05, 3.57, 1.16], [-0.46, 1.49, 3.28], [-0.42, 4.28, 3.28], [-2.87, 5.61, 3.28], [4.32, 4.26, 3.26], [1.88, 5.63, 3.27], [-5.16, 4.29, 3.28], [6.68, 4.28, 5.41], [1.9, 1.5, 5.4], [-2.79, 4.27, 5.41], [-0.5, 5.62, 5.43], [1.9, 4.31, 5.38], [4.3, 5.58, 5.36], [-6.32, 3.68, 7.48], [0.73, 2.26, 7.51], [-1.64, 3.47, 7.55], [-1.73, 6.25, 7.48], [3.01, 3.49, 7.41], [-3.88, 2.29, 7.4], [3.13, 4.96, 9.34], [-4.27, 3.33, 9.54], [-1.55, 2.23, 9.78], [0.6, 3.48, 9.59], [3.08, 2.44, 9.6], [-0.37, 6.94, 9.33], [3.93, 4.55, 12.91], [2.74, 5.25, 13.01], [2.75, 2.49, 13.11], [1.57, 3.18, 13.01], [1.56, 4.55, 12.92], [0.37, 5.24, 12.79], [0.38, 2.5, 12.98], [-0.8, 3.18, 12.93], [6.32, 4.56, 12.76], [5.12, 5.25, 12.84], [0.38, 6.61, 12.81], [-0.83, 7.3, 12.72], [-0.82, 4.54, 12.79], [-2.04, 5.22, 12.8], [-2.0, 2.5, 12.98], [-3.17, 3.17, 13.19], [-2.02, 6.62, 12.76], [3.94, 3.18, 12.92], [-3.17, 4.56, 13.32], [-4.38, 5.25, 13.39], [2.73, 6.6, 13.15], [1.54, 7.29, 13.06], [-5.56, 4.56, 13.12], [0.4, 1.12, 12.92], [-3.23, 4.56, 21.65], [1.52, 4.56, 21.65], [6.27, 4.56, 21.66], [-1.64, 4.95, 1.17], [3.11, 4.95, 1.16], [0.76, 0.83, 1.16], [-2.82, 2.89, 3.27], [1.93, 2.89, 3.28], [-0.47, 7.01, 3.29], [-0.46, 2.88, 5.38], [4.3, 2.89, 5.38], [1.89, 7.01, 5.39], [5.47, 4.9, 7.59], [-4.02, 4.95, 7.56], [0.7, 4.98, 7.6], [-1.75, 4.85, 9.63], [5.05, 3.97, 10.76], [0.82, 0.94, 9.68], [3.25, 0.76, 11.31]]}, "notes_on_the_results": {"doubts": ["For the Ti interstitial, at the interface: its lowest form has an atom on another element's site, and might come apart.", "For the Ti interstitial, at the interface: in RPBE+D4, the program warns that its dispersion energy at its highest point along [110] may not compare with other structures'.", "For the Ti interstitial, at the interface: in RPBE+D4, the program warns that its dispersion energy at its highest point along the normal to [110] may not compare with other structures'.", "For the Ti interstitial, in the perfect crystal: its route in any direction passes a form with an atom on another element's site, and such routes weren't sought systematically."]}, "run_times": ["r²SCAN+rVV10 stresses of the perfect crystal, for its lattice, in the DFT code (6 atoms): 131 s on 16 vCPUs (AMD EPYC).", "search for forms and paths on the learned potential PET-MAD (112 atoms): 3,733 s on 16 vCPUs (AMD EPYC).", "r²SCAN+rVV10 relaxations of forms, paths and saddles in the DFT code, 49 runs (97 to 112 atoms): 76 to 2,189 s each on 8 vCPUs (AMD EPYC, AMD EPYC 9755, Intel Xeon).", "search for forms and paths on the learned potential PET-MAD, 20 runs (97 to 112 atoms): 3 to 2,653 s each on 8 vCPUs (AMD EPYC, Intel Xeon).", "r²SCAN+rVV10 single point, with a search for lower electronic states, in the DFT code, 30 runs (96 to 112 atoms): 269 to 2,194 s each on 8 vCPUs (AMD EPYC, AMD EPYC 9755, Intel Xeon).", "rev-vdW-DF2 stresses of the perfect crystal, for its lattice, in the DFT code (6 atoms): 64 s on 16 vCPUs (AMD EPYC).", "rev-vdW-DF2 single point, with a search for lower electronic states, in the DFT code, 9 runs (96 to 112 atoms): 180 to 731 s each on 8 vCPUs (AMD EPYC, Intel Xeon).", "RPBE+D4 stresses of the perfect crystal, for its lattice, in the DFT code (6 atoms): 67 s on 16 vCPUs (AMD EPYC).", "RPBE+D4 single point, with a search for lower electronic states, in the DFT code, 9 runs (96 to 112 atoms): 155 to 1,228 s each on 8 vCPUs (AMD EPYC, Intel Xeon).", "r²SCAN relaxation (97 atoms): 70 s on 8 vCPUs (AMD EPYC).", "r²SCAN single point, with a search for lower electronic states, in the DFT code, 2 runs (96 to 97 atoms): 278 to 327 s each on 8 vCPUs (AMD EPYC).", "r²SCAN relaxation (385 atoms): 18 s on one H100.", "r²SCAN single point, with a search for lower electronic states, in the DFT code, 2 runs (384 to 385 atoms): 75 to 77 s each on one H100."]}